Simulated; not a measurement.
{"series": "Thermal ALD on NiAl(110) from Ni(CH2CHCH2)2", "what_changes": "the co-reactant", "about": "These values are gathered from the members' own records, and the series may have further members that aren't given here. A pair of members is compared in the methods that have both. The methods disagree on it if two put it in opposite orders, each by more than any stated margin, and it's otherwise too close to tell if one is within that margin. Signs are counted likewise. A percentage is null where the mean size is within the margin. Agreement between methods doesn't show that they're right.", "quantities": [{"quantity": "the lowest temperature at which the film grows, limited or not, in K", "methods_and_checks": ["Our own mean-field simulations of thermal ALD on one face of the film, every 25 °C from 50 to 650 °C, with rate constants from plane-wave DFT: rev-vdW-DF2's structures and vibrations, and each functional's single points. Doses are 10 Pa of the precursor for 2 s and 100 Pa of each co-reactant for 10 s. optB88-vdW is close kin to rev-vdW-DF2, and RPBE has no dispersion, which can give a molecule a false barrier to landing. The model has only the film's own surface and buries free carbon only where a quantity says so, so it can miss the decomposition that ends a real window. It assumes that by-products never return, so that an uphill cycle can run, that a dose of Si or B limits itself, and that just one layer of a compound film can react in a cycle, and mixes freely. It also assumes that H and a co-reactant's own species don't crowd the precursor's, though in DFT's layers they do. Many windows rest on that, so a note gives rev-vdW-DF2's value with shared crowding where it differs. Each cycle has its own list of steps, whose choice can change a carbon-bearing precursor's growth hundreds of times, and decide whether there is any. A full layer can jam, since a step's products need their whole size in it, which can give a false lack of growth. Growth can be very sensitive to those sizes: making one residue 7% smaller cut one cycle's a hundredfold, and giving fragments that differ only in H their own sizes, in place of one, moved some onsets by over 200 K, in several functionals alike. Growth counts as the film's where it's near its composition, the precursor doesn't go on depositing with its residues, and no one foreign solid stays favoured, with over one atom a nm² of its foreign elements on the face, through all the doses (in unlimited growth, the precursor's) of the last cycle, or of most of the last ones where they swing. One usually is after some dose, so a real film may be impure. Growth doesn't count as self-limited where a longer dose of the precursor, or of a co-reactant with Al or Zn, was found to raise the deposit steeply, to several layers. All four functionals put every checked deposition from a halide, a carbonyl or RuO4 too far uphill, by about half of its enthalpy's mean size, so a lack of growth, or etching, may be false even where they agree. This model missed our pass mark against published processes (70% of each outcome right, and temperatures within 50 K, better than guessing their median and 75% in order). So did an earlier version, whose cases guided its changes. It ran at its own doses, on flat faces, and is fitted to no case, but wasn't built blind to any. Growth counted, self-limited or not, at any temperature that the paper tried, unless one foreign solid stayed favoured. The figures are rev-vdW-DF2's. Its new cases are too few for a pass. Of 6 processes that grew the metal, it grew it in 3, but all of those are just old cases with one more dose. In 6 that grew an oxide or a nitride, it grew no metal, but nothing else either. For 7 precursors, its temperatures of decomposition were a mean 219 K from the published ones (42% of the absolute temperature; +162 K with its sign), or 120 K (23%; +40 K) if their carbon can become graphite, against 85 K for guessing their median. Many of the published ones are only upper bounds, and one is disputed. On the old cases, which are no test of the changes, it grew the metal in 19 of the 24 that did (RPBE in 4, and rev-vdW-DF2 in 2 if every adsorbate crowds every other), and wrongly in 3 of the 11 that didn't. It was off by 78 K (16%; +58 K) in 18 lowest reported temperatures of growth, against 47 K for guessing, and by 267 K (50%; +255 K) in 8 of decomposition, or 126 K (24%; +37 K) with graphite, against 86 K. Temperatures outside 50 to 650 °C count as those ends, and without graphite 9 of the 15 precursors didn't decompose below 650 °C. Most of the processes that grew the metal burn the ligands of Ru, Rh or Ir, and none confirms the model's growth from a chloride, or of a silicide or an aluminide. The model also missed our pass mark on published processes for Co, Cu, Ni, Pt, W and four nitrides, with no silicide or aluminide among them. They were listed beforehand, but the model was then changed after runs on closely related cycles, and a few weren't calculated. In rev-vdW-DF2 it grew the metal in 13 of 15 that did (7 if every adsorbate crowds every other, and 4 in RPBE), though two of those were only a Cu precursor's own decomposition. The count stayed at 13 until more of nitrogen's steps were added, which made it 14, but that came after these results had been seen, so the gain is no test. It grew the metal in just 2 of 12 more that had been set aside as poorer tests. It grew a conducting nitride in 2 of 10 that did, and only from 450 °C. Of 28 that gave an oxide, another nitride or nothing, it wrongly grew the conductor in 11 (4 with that crowding), and nothing in 14. With O₂ or O₃ as the only co-reactant, all 12 processes of Co, Cu, Ni and W really gave oxides, but it gave the metal in 7. It was off by a mean 122 K (23% of the absolute temperature; +89 K with its sign) in 11 lowest reported temperatures of growth, most of all on the nitrides, against 79 K for guessing their median. In 11 temperatures of decomposition, many only bounds and none on Cu or Ni, it was off by 264 K (51%; +264 K), or 135 K (26%; +84 K) with graphite, against 66 K. Those figures count as 650 °C the 2 that didn't grow below that, and the 7 that didn't decompose (1 with graphite)."], "members": [{"member": "Al(C2H5)3", "note": "None up to 923 K in rev-vdW-DF2, r²SCAN+rVV10, optB88-vdW and RPBE. Any metal from the precursor by itself grows at this compound face's rates, though it would soon cover the face, so such growth may be false. The precursor's carbon has no sink in the model's main runs, so any that stays shuts the face, and limits the growth by assumption. A lack of deposition by the precursor alone, or a window's upper end, is therefore no sign that it's stable. In the other limit, if its carbon can also become graphite with no barrier, which may be too easy, the precursor alone first goes on depositing at 150 °C in rev-vdW-DF2. Only bare C atoms and chains become graphite, so any other fragments can jam the face, and delay that by over 100 K."}, {"member": "Al(CH3)2Cl and then H2", "note": "None up to 923 K in rev-vdW-DF2, r²SCAN+rVV10, optB88-vdW and RPBE. The cycles already deposit from 398 K in rev-vdW-DF2 (solid C), 448 K in r²SCAN+rVV10 (solid C) and 423 K in optB88-vdW (solid C), and only the favouring of that solid keeps this from counting. How much of it would form wasn't calculated. Any metal from the precursor by itself grows at this compound face's rates, though it would soon cover the face, so such growth may be false. The precursor's carbon has no sink in the model's main runs, so any that stays shuts the face, and limits the growth by assumption. A lack of deposition by the precursor alone, or a window's upper end, is therefore no sign that it's stable. In the other limit, if its carbon can also become graphite with no barrier, which may be too easy, the precursor alone first goes on depositing at 150 °C in rev-vdW-DF2. Only bare C atoms and chains become graphite, so any other fragments can jam the face, and delay that by over 100 K. In rev-vdW-DF2 at 400 °C a dose converts or removes nearly all of the main solid in the one layer within reach, so with a deeper reach it might go on."}, {"member": "Al(CH3)3", "note": "None up to 923 K in rev-vdW-DF2, r²SCAN+rVV10, optB88-vdW and RPBE. Any metal from the precursor by itself grows at this compound face's rates, though it would soon cover the face, so such growth may be false. The precursor's carbon has no sink in the model's main runs, so any that stays shuts the face, and limits the growth by assumption. A lack of deposition by the precursor alone, or a window's upper end, is therefore no sign that it's stable. In the other limit, if its carbon can also become graphite with no barrier, which may be too easy, the precursor alone first goes on depositing at 150 °C in rev-vdW-DF2. Only bare C atoms and chains become graphite, so any other fragments can jam the face, and delay that by over 100 K."}, {"member": "Al(CH3)3 and then H2", "note": "None up to 923 K in rev-vdW-DF2, r²SCAN+rVV10, optB88-vdW and RPBE. The cycles already deposit from 423 K in rev-vdW-DF2 (solid C), 423 K in r²SCAN+rVV10 (solid C) and 423 K in optB88-vdW (solid C), and only the favouring of that solid keeps this from counting. How much of it would form wasn't calculated. Any metal from the precursor by itself grows at this compound face's rates, though it would soon cover the face, so such growth may be false. The precursor's carbon has no sink in the model's main runs, so any that stays shuts the face, and limits the growth by assumption. A lack of deposition by the precursor alone, or a window's upper end, is therefore no sign that it's stable. In the other limit, if its carbon can also become graphite with no barrier, which may be too easy, the precursor alone first goes on depositing at 150 °C in rev-vdW-DF2. Only bare C atoms and chains become graphite, so any other fragments can jam the face, and delay that by over 100 K. In rev-vdW-DF2 at 325 and 400 °C a dose converts or removes nearly all of the main solid in the one layer within reach, so with a deeper reach it might go on."}, {"member": "Al(CH3CH(CH2)CH3)3", "note": "None up to 923 K in rev-vdW-DF2, r²SCAN+rVV10, optB88-vdW and RPBE. Any metal from the precursor by itself grows at this compound face's rates, though it would soon cover the face, so such growth may be false. The precursor's carbon has no sink in the model's main runs, so any that stays shuts the face, and limits the growth by assumption. A lack of deposition by the precursor alone, or a window's upper end, is therefore no sign that it's stable. In the other limit, if its carbon can also become graphite with no barrier, which may be too easy, the precursor alone first goes on depositing at 150 °C in rev-vdW-DF2. Only bare C atoms and chains become graphite, so any other fragments can jam the face, and delay that by over 100 K. At 375 to 400 °C in optB88-vdW the cycles don't settle, but swing, and their mean is given. Such swings need the model's uniform layer, and may not be real. In rev-vdW-DF2 at 350 °C a dose converts or removes nearly all of the main solid in the one layer within reach, so with a deeper reach it might go on."}, {"member": "Al(N(CH3)2)3 and then H2", "note": "None up to 923 K in rev-vdW-DF2, optB88-vdW and RPBE. The cycles already deposit from 448 K in rev-vdW-DF2 (solid C) and 398 K in r²SCAN+rVV10 (solid AlN), and only the favouring of that solid keeps this from counting. How much of it would form wasn't calculated. Any metal from the precursor by itself grows at this compound face's rates, though it would soon cover the face, so such growth may be false. The precursor's carbon has no sink in the model's main runs, so any that stays shuts the face, and limits the growth by assumption. A lack of deposition by the precursor alone, or a window's upper end, is therefore no sign that it's stable. In the other limit, if its carbon can also become graphite with no barrier, which may be too easy, the precursor alone first goes on depositing at 150 °C in rev-vdW-DF2. Only bare C atoms and chains become graphite, so any other fragments can jam the face, and delay that by over 100 K. At 375 to 400 °C in rev-vdW-DF2; 375 to 400 °C in optB88-vdW the cycles don't settle, but swing, and their mean is given. Such swings need the model's uniform layer, and may not be real. In rev-vdW-DF2 at 250 to 275 and 325 to 400 °C a dose converts or removes nearly all of the main solid in the one layer within reach, so with a deeper reach it might go on.", "r²SCAN+rVV10": 573.0}, {"member": "AlCl3 and then H2", "note": "None up to 923 K in rev-vdW-DF2, r²SCAN+rVV10, optB88-vdW and RPBE. Any metal from the precursor by itself grows at this compound face's rates, though it would soon cover the face, so such growth may be false. The precursor's carbon has no sink in the model's main runs, so any that stays shuts the face, and limits the growth by assumption. A lack of deposition by the precursor alone, or a window's upper end, is therefore no sign that it's stable. In the other limit, if its carbon can also become graphite with no barrier, which may be too easy, the precursor alone first goes on depositing at 150 °C in rev-vdW-DF2. Only bare C atoms and chains become graphite, so any other fragments can jam the face, and delay that by over 100 K."}, {"member": "AlH(CH3)2", "note": "None up to 923 K in rev-vdW-DF2, r²SCAN+rVV10, optB88-vdW and RPBE. Any metal from the precursor by itself grows at this compound face's rates, though it would soon cover the face, so such growth may be false. The precursor's carbon has no sink in the model's main runs, so any that stays shuts the face, and limits the growth by assumption. A lack of deposition by the precursor alone, or a window's upper end, is therefore no sign that it's stable. In the other limit, if its carbon can also become graphite with no barrier, which may be too easy, the precursor alone first goes on depositing at 150 °C in rev-vdW-DF2. Only bare C atoms and chains become graphite, so any other fragments can jam the face, and delay that by over 100 K. Near or below the simulated amounts of Al(CH3)*, DFT's layers rebuild the face or react, so their saturation is unsure, and a real face may go on reacting."}, {"member": "AlH3(N(CH3)3)", "note": "None up to 923 K in rev-vdW-DF2, r²SCAN+rVV10, optB88-vdW and RPBE. Any metal from the precursor by itself grows at this compound face's rates, though it would soon cover the face, so such growth may be false. The precursor's carbon has no sink in the model's main runs, so any that stays shuts the face, and limits the growth by assumption. A lack of deposition by the precursor alone, or a window's upper end, is therefore no sign that it's stable. In the other limit, if its carbon can also become graphite with no barrier, which may be too easy, the precursor alone first goes on depositing at 150 °C in rev-vdW-DF2. Only bare C atoms and chains become graphite, so any other fragments can jam the face, and delay that by over 100 K. In rev-vdW-DF2 at 200 to 400 °C a dose converts or removes nearly all of the main solid in the one layer within reach, so with a deeper reach it might go on."}, {"member": "AlI3 and then H2", "note": "None up to 923 K in RPBE. With shared crowding, none. At 400 °C rev-vdW-DF2 favours solid C after Ni(CH2CHCH2)2, by 1.34 eV an atom; and C after AlI3, by 1.18 eV an atom. The model keeps such atoms on top, for another dose to remove, so a real film may be less pure, or that solid. Any metal from the precursor by itself grows at this compound face's rates, though it would soon cover the face, so such growth may be false. The precursor's carbon has no sink in the model's main runs, so any that stays shuts the face, and limits the growth by assumption. A lack of deposition by the precursor alone, or a window's upper end, is therefore no sign that it's stable. In the other limit, if its carbon can also become graphite with no barrier, which may be too easy, the precursor alone first goes on depositing at 150 °C in rev-vdW-DF2. Only bare C atoms and chains become graphite, so any other fragments can jam the face, and delay that by over 100 K.", "rev-vdW-DF2": 648.0, "r²SCAN+rVV10": 673.0, "optB88-vdW": 698.0}]}, {"quantity": "the width of the film's window of self-limited growth up to 400 °C, in K (25 for each temperature in it)", "methods_and_checks": ["Our own mean-field simulations of thermal ALD on one face of the film, every 25 °C from 50 to 650 °C, with rate constants from plane-wave DFT: rev-vdW-DF2's structures and vibrations, and each functional's single points. Doses are 10 Pa of the precursor for 2 s and 100 Pa of each co-reactant for 10 s. optB88-vdW is close kin to rev-vdW-DF2, and RPBE has no dispersion, which can give a molecule a false barrier to landing. The model has only the film's own surface and buries free carbon only where a quantity says so, so it can miss the decomposition that ends a real window. It assumes that by-products never return, so that an uphill cycle can run, that a dose of Si or B limits itself, and that just one layer of a compound film can react in a cycle, and mixes freely. It also assumes that H and a co-reactant's own species don't crowd the precursor's, though in DFT's layers they do. Many windows rest on that, so a note gives rev-vdW-DF2's value with shared crowding where it differs. Each cycle has its own list of steps, whose choice can change a carbon-bearing precursor's growth hundreds of times, and decide whether there is any. A full layer can jam, since a step's products need their whole size in it, which can give a false lack of growth. Growth can be very sensitive to those sizes: making one residue 7% smaller cut one cycle's a hundredfold, and giving fragments that differ only in H their own sizes, in place of one, moved some onsets by over 200 K, in several functionals alike. Growth counts as the film's where it's near its composition, the precursor doesn't go on depositing with its residues, and no one foreign solid stays favoured, with over one atom a nm² of its foreign elements on the face, through all the doses (in unlimited growth, the precursor's) of the last cycle, or of most of the last ones where they swing. One usually is after some dose, so a real film may be impure. Growth doesn't count as self-limited where a longer dose of the precursor, or of a co-reactant with Al or Zn, was found to raise the deposit steeply, to several layers. All four functionals put every checked deposition from a halide, a carbonyl or RuO4 too far uphill, by about half of its enthalpy's mean size, so a lack of growth, or etching, may be false even where they agree. This model missed our pass mark against published processes (70% of each outcome right, and temperatures within 50 K, better than guessing their median and 75% in order). So did an earlier version, whose cases guided its changes. It ran at its own doses, on flat faces, and is fitted to no case, but wasn't built blind to any. Growth counted, self-limited or not, at any temperature that the paper tried, unless one foreign solid stayed favoured. The figures are rev-vdW-DF2's. Its new cases are too few for a pass. Of 6 processes that grew the metal, it grew it in 3, but all of those are just old cases with one more dose. In 6 that grew an oxide or a nitride, it grew no metal, but nothing else either. For 7 precursors, its temperatures of decomposition were a mean 219 K from the published ones (42% of the absolute temperature; +162 K with its sign), or 120 K (23%; +40 K) if their carbon can become graphite, against 85 K for guessing their median. Many of the published ones are only upper bounds, and one is disputed. On the old cases, which are no test of the changes, it grew the metal in 19 of the 24 that did (RPBE in 4, and rev-vdW-DF2 in 2 if every adsorbate crowds every other), and wrongly in 3 of the 11 that didn't. It was off by 78 K (16%; +58 K) in 18 lowest reported temperatures of growth, against 47 K for guessing, and by 267 K (50%; +255 K) in 8 of decomposition, or 126 K (24%; +37 K) with graphite, against 86 K. Temperatures outside 50 to 650 °C count as those ends, and without graphite 9 of the 15 precursors didn't decompose below 650 °C. Most of the processes that grew the metal burn the ligands of Ru, Rh or Ir, and none confirms the model's growth from a chloride, or of a silicide or an aluminide. The model also missed our pass mark on published processes for Co, Cu, Ni, Pt, W and four nitrides, with no silicide or aluminide among them. They were listed beforehand, but the model was then changed after runs on closely related cycles, and a few weren't calculated. In rev-vdW-DF2 it grew the metal in 13 of 15 that did (7 if every adsorbate crowds every other, and 4 in RPBE), though two of those were only a Cu precursor's own decomposition. The count stayed at 13 until more of nitrogen's steps were added, which made it 14, but that came after these results had been seen, so the gain is no test. It grew the metal in just 2 of 12 more that had been set aside as poorer tests. It grew a conducting nitride in 2 of 10 that did, and only from 450 °C. Of 28 that gave an oxide, another nitride or nothing, it wrongly grew the conductor in 11 (4 with that crowding), and nothing in 14. With O₂ or O₃ as the only co-reactant, all 12 processes of Co, Cu, Ni and W really gave oxides, but it gave the metal in 7. It was off by a mean 122 K (23% of the absolute temperature; +89 K with its sign) in 11 lowest reported temperatures of growth, most of all on the nitrides, against 79 K for guessing their median. In 11 temperatures of decomposition, many only bounds and none on Cu or Ni, it was off by 264 K (51%; +264 K), or 135 K (26%; +84 K) with graphite, against 66 K. Those figures count as 650 °C the 2 that didn't grow below that, and the 7 that didn't decompose (1 with graphite)."], "members": [{"member": "Al(C2H5)3", "note": "Any metal from the precursor by itself grows at this compound face's rates, though it would soon cover the face, so such growth may be false. The precursor's carbon has no sink in the model's main runs, so any that stays shuts the face, and limits the growth by assumption. A lack of deposition by the precursor alone, or a window's upper end, is therefore no sign that it's stable. In the other limit, if its carbon can also become graphite with no barrier, which may be too easy, the precursor alone first goes on depositing at 150 °C in rev-vdW-DF2. Only bare C atoms and chains become graphite, so any other fragments can jam the face, and delay that by over 100 K.", "rev-vdW-DF2": 0.0, "r²SCAN+rVV10": 0.0, "optB88-vdW": 0.0, "RPBE": 0.0}, {"member": "Al(CH3)2Cl and then H2", "note": "Any metal from the precursor by itself grows at this compound face's rates, though it would soon cover the face, so such growth may be false. The precursor's carbon has no sink in the model's main runs, so any that stays shuts the face, and limits the growth by assumption. A lack of deposition by the precursor alone, or a window's upper end, is therefore no sign that it's stable. In the other limit, if its carbon can also become graphite with no barrier, which may be too easy, the precursor alone first goes on depositing at 150 °C in rev-vdW-DF2. Only bare C atoms and chains become graphite, so any other fragments can jam the face, and delay that by over 100 K. In rev-vdW-DF2 at 400 °C a dose converts or removes nearly all of the main solid in the one layer within reach, so with a deeper reach it might go on.", "rev-vdW-DF2": 0.0, "r²SCAN+rVV10": 0.0, "optB88-vdW": 0.0, "RPBE": 0.0}, {"member": "Al(CH3)3", "note": "Any metal from the precursor by itself grows at this compound face's rates, though it would soon cover the face, so such growth may be false. The precursor's carbon has no sink in the model's main runs, so any that stays shuts the face, and limits the growth by assumption. A lack of deposition by the precursor alone, or a window's upper end, is therefore no sign that it's stable. In the other limit, if its carbon can also become graphite with no barrier, which may be too easy, the precursor alone first goes on depositing at 150 °C in rev-vdW-DF2. Only bare C atoms and chains become graphite, so any other fragments can jam the face, and delay that by over 100 K.", "rev-vdW-DF2": 0.0, "r²SCAN+rVV10": 0.0, "optB88-vdW": 0.0, "RPBE": 0.0}, {"member": "Al(CH3)3 and then H2", "note": "Any metal from the precursor by itself grows at this compound face's rates, though it would soon cover the face, so such growth may be false. The precursor's carbon has no sink in the model's main runs, so any that stays shuts the face, and limits the growth by assumption. A lack of deposition by the precursor alone, or a window's upper end, is therefore no sign that it's stable. In the other limit, if its carbon can also become graphite with no barrier, which may be too easy, the precursor alone first goes on depositing at 150 °C in rev-vdW-DF2. Only bare C atoms and chains become graphite, so any other fragments can jam the face, and delay that by over 100 K. In rev-vdW-DF2 at 325 and 400 °C a dose converts or removes nearly all of the main solid in the one layer within reach, so with a deeper reach it might go on.", "rev-vdW-DF2": 0.0, "r²SCAN+rVV10": 0.0, "optB88-vdW": 0.0, "RPBE": 0.0}, {"member": "Al(CH3CH(CH2)CH3)3", "note": "Any metal from the precursor by itself grows at this compound face's rates, though it would soon cover the face, so such growth may be false. The precursor's carbon has no sink in the model's main runs, so any that stays shuts the face, and limits the growth by assumption. A lack of deposition by the precursor alone, or a window's upper end, is therefore no sign that it's stable. In the other limit, if its carbon can also become graphite with no barrier, which may be too easy, the precursor alone first goes on depositing at 150 °C in rev-vdW-DF2. Only bare C atoms and chains become graphite, so any other fragments can jam the face, and delay that by over 100 K. At 375 to 400 °C in optB88-vdW the cycles don't settle, but swing, and their mean is given. Such swings need the model's uniform layer, and may not be real. In rev-vdW-DF2 at 350 °C a dose converts or removes nearly all of the main solid in the one layer within reach, so with a deeper reach it might go on.", "rev-vdW-DF2": 0.0, "r²SCAN+rVV10": 0.0, "optB88-vdW": 0.0, "RPBE": 0.0}, {"member": "Al(N(CH3)2)3 and then H2", "note": "Any metal from the precursor by itself grows at this compound face's rates, though it would soon cover the face, so such growth may be false. The precursor's carbon has no sink in the model's main runs, so any that stays shuts the face, and limits the growth by assumption. A lack of deposition by the precursor alone, or a window's upper end, is therefore no sign that it's stable. In the other limit, if its carbon can also become graphite with no barrier, which may be too easy, the precursor alone first goes on depositing at 150 °C in rev-vdW-DF2. Only bare C atoms and chains become graphite, so any other fragments can jam the face, and delay that by over 100 K. At 375 to 400 °C in rev-vdW-DF2; 375 to 400 °C in optB88-vdW the cycles don't settle, but swing, and their mean is given. Such swings need the model's uniform layer, and may not be real. In rev-vdW-DF2 at 250 to 275 and 325 to 400 °C a dose converts or removes nearly all of the main solid in the one layer within reach, so with a deeper reach it might go on.", "rev-vdW-DF2": 0.0, "r²SCAN+rVV10": 125.0, "optB88-vdW": 0.0, "RPBE": 0.0}, {"member": "AlCl3 and then H2", "note": "Any metal from the precursor by itself grows at this compound face's rates, though it would soon cover the face, so such growth may be false. The precursor's carbon has no sink in the model's main runs, so any that stays shuts the face, and limits the growth by assumption. A lack of deposition by the precursor alone, or a window's upper end, is therefore no sign that it's stable. In the other limit, if its carbon can also become graphite with no barrier, which may be too easy, the precursor alone first goes on depositing at 150 °C in rev-vdW-DF2. Only bare C atoms and chains become graphite, so any other fragments can jam the face, and delay that by over 100 K.", "rev-vdW-DF2": 0.0, "r²SCAN+rVV10": 0.0, "optB88-vdW": 0.0, "RPBE": 0.0}, {"member": "AlH(CH3)2", "note": "Any metal from the precursor by itself grows at this compound face's rates, though it would soon cover the face, so such growth may be false. The precursor's carbon has no sink in the model's main runs, so any that stays shuts the face, and limits the growth by assumption. A lack of deposition by the precursor alone, or a window's upper end, is therefore no sign that it's stable. In the other limit, if its carbon can also become graphite with no barrier, which may be too easy, the precursor alone first goes on depositing at 150 °C in rev-vdW-DF2. Only bare C atoms and chains become graphite, so any other fragments can jam the face, and delay that by over 100 K. Near or below the simulated amounts of Al(CH3)*, DFT's layers rebuild the face or react, so their saturation is unsure, and a real face may go on reacting.", "rev-vdW-DF2": 0.0, "r²SCAN+rVV10": 0.0, "optB88-vdW": 0.0, "RPBE": 0.0}, {"member": "AlH3(N(CH3)3)", "note": "Any metal from the precursor by itself grows at this compound face's rates, though it would soon cover the face, so such growth may be false. The precursor's carbon has no sink in the model's main runs, so any that stays shuts the face, and limits the growth by assumption. A lack of deposition by the precursor alone, or a window's upper end, is therefore no sign that it's stable. In the other limit, if its carbon can also become graphite with no barrier, which may be too easy, the precursor alone first goes on depositing at 150 °C in rev-vdW-DF2. Only bare C atoms and chains become graphite, so any other fragments can jam the face, and delay that by over 100 K. In rev-vdW-DF2 at 200 to 400 °C a dose converts or removes nearly all of the main solid in the one layer within reach, so with a deeper reach it might go on.", "rev-vdW-DF2": 0.0, "r²SCAN+rVV10": 0.0, "optB88-vdW": 0.0, "RPBE": 0.0}, {"member": "AlI3 and then H2", "note": "With shared crowding, 0 K. The precursor's own deposition leaves 0 K of rev-vdW-DF2's window if its carbon can also become graphite with no barrier. At 400 °C rev-vdW-DF2 favours solid C after Ni(CH2CHCH2)2, by 1.34 eV an atom; and C after AlI3, by 1.18 eV an atom. The model keeps such atoms on top, for another dose to remove, so a real film may be less pure, or that solid. Any metal from the precursor by itself grows at this compound face's rates, though it would soon cover the face, so such growth may be false. The precursor's carbon has no sink in the model's main runs, so any that stays shuts the face, and limits the growth by assumption. A lack of deposition by the precursor alone, or a window's upper end, is therefore no sign that it's stable. In the other limit, if its carbon can also become graphite with no barrier, which may be too easy, the precursor alone first goes on depositing at 150 °C in rev-vdW-DF2. Only bare C atoms and chains become graphite, so any other fragments can jam the face, and delay that by over 100 K.", "rev-vdW-DF2": 50.0, "r²SCAN+rVV10": 25.0, "optB88-vdW": 0.0, "RPBE": 0.0}], "agreement": {"margin": 25.0, "all methods but RPBE": {"on_each_member's_sign": {"agree": 0, "disagree": 0, "too_close_to_tell": 10}, "on_each_pair's_order": {"agree": 0, "disagree": 1, "too_close_to_tell": 44}}, "all methods": {"on_each_member's_sign": {"agree": 0, "disagree": 0, "too_close_to_tell": 10}, "on_each_pair's_order": {"agree": 0, "disagree": 1, "too_close_to_tell": 44}}, "r²SCAN+rVV10 against rev-vdW-DF2": {"on_each_member's_sign": {"agree": 0, "disagree": 0, "too_close_to_tell": 10}, "on_each_pair's_order": {"agree": 0, "disagree": 1, "too_close_to_tell": 44}, "mean_difference": 10.0, "mean_absolute_difference_as_percent_of_the_mean_size": null, "mean_absolute_difference_in_changes_between_members_as_percent_of_their_mean_size": null}, "optB88-vdW against rev-vdW-DF2": {"on_each_member's_sign": {"agree": 0, "disagree": 0, "too_close_to_tell": 10}, "on_each_pair's_order": {"agree": 0, "disagree": 0, "too_close_to_tell": 45}, "mean_difference": -5.0, "mean_absolute_difference_as_percent_of_the_mean_size": null, "mean_absolute_difference_in_changes_between_members_as_percent_of_their_mean_size": null}, "RPBE against rev-vdW-DF2": {"on_each_member's_sign": {"agree": 0, "disagree": 0, "too_close_to_tell": 10}, "on_each_pair's_order": {"agree": 0, "disagree": 0, "too_close_to_tell": 45}, "mean_difference": -5.0, "mean_absolute_difference_as_percent_of_the_mean_size": null, "mean_absolute_difference_in_changes_between_members_as_percent_of_their_mean_size": null}}}]}